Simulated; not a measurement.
{"material": "Fm-3m ErSb(100) on P-3m1 HfS₂(0001)", "family": "metals on semiconductors and insulators", "design": {"substrate": "HfS2", "film": "ErSb", "fit": 1}, "method": "One abrupt interface between two stoichiometric slabs in vacuum, at 0 K, with the film strained to the substrate. Indices are on the axes of each space group's standard setting. Each crystal was relaxed beforehand in r²SCAN+rVV10 in VASP. The learned potential PET-MAD ranked its faces and endings, and with D3 chose the arrangement, and but for magnetic metals and some other magnets set the film's thinning and inner displacements and each slab's far face, which DFT holds as they are. r²SCAN+rVV10 in our DFT code (PAW, 480 eV, dipole correction) relaxed up to 6 Å on each side of the interface, and the same atoms of each slab alone, for up to three pairs of endings. The values are those of the pair with the highest work of separation less the cost of its two cuts, which is the potential's less what the bare slabs gain in DFT. Band edges are those of the unstrained bulk crystals in HSE06, plus any spin–orbit shift from r²SCAN in VASP, lined up by the atoms' potentials in each slab's middle, and followed to the interface along any field there.", "check_against_measurements": {"summary": "The barriers were compared with published measurements on 249 pairs, whatever face was measured and with a pair's two barriers related by its measured gap, and were 0.45 eV off for electrons and 0.53 for holes (root mean square), with the largest misses on wide gaps. Their differences between two substrates under one metal beat predicting none, though for electrons only narrowly without the gaps of over 5 eV, but those between two metals on one substrate didn't: they were 0.44 eV off against 0.38, though 70% of those measured at 0.2 eV or more had the right sign. The works were compared with those of 62 pairs, mostly from liquid drops on ceramics or glass and then raised by 28% (the median by which the solid metals' calculated surface energies exceed their liquids' measured surface tensions), and were 0.76 J/m² too high on average, most of all on nitrides, SiC and diamond, and their differences were worse than predicting none (1.04 against 0.54 J/m²). The dipole is unchecked. Where two metals' barriers were calculated to differ by 0.65 eV or more, the measured difference was typically a third of that, so a ranking of metals is the calculation's, and may not hold in real contacts. The 25 electron barriers that were calculated at 0.6 eV or less, with 1.5 eV or more for holes, were 0.5 eV too low on average. About a fifth of the library was added after this comparison: most of its magnets, ordered alloys and semimetals, every crystal of over 24 atoms, and those with Pr, Nd or a noble gas. Eleven electron barriers with those metals, seven of them Cr's, were then 0.77 eV off, or 0.43 without Cr on BN, which was 2.2 eV too low. Three more were stopped unfinished.", "properties": {"electron barrier": {"bar": "missed, with an error in a change of substrate of 0.63 eV, against a bar of 0.40 and 1.31 for predicting no change", "least_change_taken_as_resolved": "0.65 eV"}, "hole barrier": {"bar": "missed, with an error in a change of substrate of 0.80 eV, against a bar of 0.40 and 1.71 for predicting no change", "least_change_taken_as_resolved": "0.8 eV"}}, "failed": {"a barrier's change between two metals on one substrate": "an error of 0.44 eV, against a bar of 0.40 and 0.38 for predicting no change", "work of separation": "an error in a change of 1.04 J/m², against a bar of 0.45 and 0.54 for predicting no change"}}, "known_limit": "Against measurements of liquid metals on crystals with a gap, this method's works of separation did worse than predicting no change. They are those of ideal, clean faces, and can be many times the measured ones, above all on diamond, SiC and nitrides. Where our DFT code holds a lanthanide's 4f shell in the core, it uses pslibrary's PAW files with an added f projector. That projector was set by agreement with VASP, so a repeat in VASP isn't wholly independent.", "warnings": ["The 4f electrons of Er are held in the core, as for a trivalent atom, by pslibrary's PAW files with an added f projector that was set by agreement with VASP.", "Nothing tests how far the two crystals would react in time, or whether this interface could be grown. Other faces, endings or oxygen contents can give very different values."], "caution": "Some of these results are doubtful; see the notes after them.", "substrate": {"formula": "HfS2", "space_group": "P-3m1", "lattice_lengths_A": [3.63, 3.63, 5.885], "face": "(0001)", "cells_in_the_ending": 1, "outer_planes_before_relaxing": "S, Hf at 1.4 Å, S at 2.9 Å", "on_the_relaxed_bare_face": "each element's outermost atom lies at a depth of 0.0 Å for S and 1.4 Å for Hf", "hse06_gap_eV": 1.85, "r2scan_rvv10_gap_without_spin_orbit_coupling_eV": 1.33, "spin_orbit_coupling_included": true, "bare_ionisation_energy_eV": 6.81, "bare_electron_affinity_eV": 4.96}, "film": {"formula": "ErSb", "space_group": "Fm-3m", "lattice_lengths_A": [6.12, 6.12, 6.12], "face": "(100)", "cells_in_the_ending": 1, "outer_planes_before_relaxing": "ErSb, ErSb at 3.1 Å", "on_the_relaxed_bare_face": "each element's outermost atom lies at a depth of 0.0 Å for Sb and 0.3 Å for Er", "note": "The lattice lengths are the unstrained crystal's, and the bare levels the strained film's.", "bare_work_function_eV": 4.13}, "fit": "3 cells of ErSb(100) on 5 of HfS₂(0001), with [001] along [1-100], in 57.1 Å² and 84 atoms; the film is strained by +2.7% and −1.1% in the plane and +0.1% along its normal", "values": {"electron_barrier_eV": 0.24, "hole_barrier_eV": 1.61, "work_of_separation_J_per_m2": 0.46, "shortest_distance_across_A": 2.94, "interface_dipole_eV": -1.07}, "standard_errors": {"electron_barrier_eV": 0.2, "hole_barrier_eV": 0.2, "interface_dipole_eV": 0.2}, "definitions": {"electron_barrier_eV": "The substrate's conduction edge less the Fermi level.", "hole_barrier_eV": "The Fermi level less the substrate's valence edge.", "work_of_separation_J_per_m2": "The energy to part the interface into two relaxed slabs, with the film still strained.", "shortest_distance_across_A": "The shortest distance between an atom of the substrate and one of the film.", "interface_dipole_eV": "How far joining raises the film's levels against the substrate's, from where a common vacuum level puts them.", "standard_errors": "Rough allowances for tied endings, a field in a slab, charge in r²SCAN's bands or a semimetal's gap on the k-mesh. They aren't statistical, and leave out the method's own error."}, "search": ["the learned potential PET-MAD, with D3's dispersion, relaxed 32 placings, and has a work of separation of 0.59 J/m² for this one", "HfS₂ ends, before relaxing and in one cell of its face, in S, Hf at 1.4 Å, S at 2.9 Å", "ErSb ends, before relaxing and in one cell of its face, in ErSb, ErSb at 3.1 Å", "the potential has no spin, and was given Y in place of Er"], "other_endings": [], "bonding": "shortest distance across 2.94 Å (Er–S, the film's atom first); contacts within 1.17 times their covalent radii and 0.7 Å of both atoms' shortest: Er–S 5.3 per nm² at 2.94–3.22 Å", "structure": {"cell_A": [[0.0, 6.287, 0.0], [-9.075, -3.144, 0.0], [0.0, 0.0, 46.08]], "symbols": "S Hf S S Hf S S Hf S S Hf S S Hf S S Hf S S Hf S S Hf S S Hf S S Hf S S Hf S S Hf S S Hf S S Hf S S Hf S S Hf S S Hf S S Hf S S Hf S S Hf S Er Sb Er Sb Er Sb Er Sb Er Sb Er Sb Er Sb Er Sb Er Sb Er Sb Er Sb Er Sb", "substrate_atoms": 60, "positions_from_the_learned_potential_A": [[-5.45, 1.04, 6.55], [-7.27, -0.01, 7.98], [-7.26, 2.09, 9.42], [-5.44, 1.05, 12.43], [-7.26, 0.0, 13.86], [-7.26, 2.1, 15.3], [-5.44, 1.05, 18.31], [-7.26, 0.0, 19.75], [-7.26, 2.1, 21.18], [-5.36, 1.07, 24.17], [-7.28, 0.04, 25.45], [-7.31, 2.11, 26.92], [-1.82, 1.04, 6.55], [-3.64, -0.01, 7.98], [-3.63, 2.09, 9.42], [-1.81, 1.05, 12.43], [-3.63, 0.0, 13.86], [-3.63, 2.1, 15.3], [-1.81, 1.05, 18.31], [-3.63, 0.0, 19.75], [-3.63, 2.1, 21.18], [-1.9, 1.06, 24.17], [-3.63, -0.0, 25.68], [-3.63, 2.13, 27.14], [-3.63, 4.18, 6.55], [-5.45, 3.13, 7.98], [-5.45, -1.06, 9.42], [-3.63, 4.19, 12.43], [-5.44, 3.14, 13.86], [-5.44, -1.05, 15.3], [-3.63, 4.19, 18.31], [-5.44, 3.14, 19.75], [-5.44, -1.05, 21.18], [-3.63, 4.23, 24.22], [-5.48, 3.16, 25.58], [-5.54, -1.03, 27.08], [-7.26, -2.1, 6.55], [-0.01, 6.27, 7.98], [-0.0, 2.09, 9.42], [-7.26, -2.1, 12.43], [0.0, 0.0, 13.86], [-0.0, 2.1, 15.3], [-7.26, -2.1, 18.31], [0.0, 0.0, 19.75], [-0.0, 2.1, 21.18], [-7.21, -2.09, 24.07], [-9.06, -3.11, 25.45], [-9.03, -1.04, 26.92], [-0.0, 4.18, 6.55], [-1.82, 3.13, 7.98], [-1.82, 5.23, 9.42], [-0.0, 4.19, 12.43], [-1.81, 3.14, 13.86], [-1.81, 5.24, 15.3], [-0.0, 4.19, 18.31], [-1.81, 3.14, 19.75], [-1.81, 5.24, 21.18], [-0.05, 4.2, 24.06], [-1.78, 3.16, 25.57], [-1.71, 5.26, 27.07], [-3.61, -1.24, 39.27], [-3.6, 1.91, 39.53], [-3.6, 1.9, 36.37], [-3.6, -1.24, 36.28], [-3.6, -1.24, 33.21], [-3.6, 1.91, 33.27], [-3.61, 1.94, 30.11], [-3.6, -1.22, 30.2], [-0.58, 1.9, 39.27], [-0.58, 5.05, 39.53], [-0.58, 5.05, 36.37], [-0.58, 1.91, 36.28], [-0.58, 1.91, 33.2], [-0.58, 5.05, 33.25], [-0.6, 5.06, 30.1], [-0.58, 1.91, 30.17], [-6.63, 1.9, 39.27], [-6.63, -1.24, 39.53], [-6.63, -1.24, 36.37], [-6.63, 1.91, 36.28], [-6.62, 1.9, 33.21], [-6.63, -1.23, 33.25], [-6.6, -1.22, 30.1], [-6.62, 1.91, 30.17]], "relaxed_positions_A": [[-5.45, 1.04, 6.55], [-7.27, -0.01, 7.98], [-7.26, 2.09, 9.42], [-5.44, 1.05, 12.43], [-7.26, 0.0, 13.86], [-7.26, 2.1, 15.3], [-5.44, 1.05, 18.31], [-7.26, 0.0, 19.75], [-7.26, 2.1, 21.18], [-5.36, 1.04, 24.22], [-7.28, 0.01, 25.49], [-7.3, 2.08, 26.95], [-1.82, 1.04, 6.55], [-3.64, -0.01, 7.98], [-3.63, 2.09, 9.42], [-1.81, 1.05, 12.43], [-3.63, 0.0, 13.86], [-3.63, 2.1, 15.3], [-1.81, 1.05, 18.31], [-3.63, 0.0, 19.75], [-3.63, 2.1, 21.18], [-1.9, 1.04, 24.22], [-3.62, -0.02, 25.74], [-3.62, 2.12, 27.2], [-3.63, 4.18, 6.55], [-5.45, 3.13, 7.98], [-5.45, -1.06, 9.42], [-3.63, 4.19, 12.43], [-5.44, 3.14, 13.86], [-5.44, -1.05, 15.3], [-3.63, 4.19, 18.31], [-5.44, 3.14, 19.75], [-5.44, -1.05, 21.18], [-3.63, 4.22, 24.27], [-5.47, 3.14, 25.63], [-5.55, -1.05, 27.13], [-7.26, -2.1, 6.55], [-0.01, 6.27, 7.98], [-0.0, 2.09, 9.42], [-7.26, -2.1, 12.43], [0.0, 0.0, 13.86], [0.0, 2.1, 15.3], [-7.26, -2.1, 18.31], [0.0, 0.0, 19.75], [0.0, 2.1, 21.18], [-7.2, -2.12, 24.09], [-9.05, -3.13, 25.49], [-9.02, -1.06, 26.95], [-0.0, 4.18, 6.55], [-1.82, 3.13, 7.98], [-1.82, 5.23, 9.42], [0.0, 4.19, 12.43], [-1.81, 3.14, 13.86], [-1.81, 5.24, 15.3], [0.0, 4.19, 18.31], [-1.81, 3.14, 19.75], [-1.81, 5.24, 21.18], [-0.05, 4.17, 24.09], [-1.78, 3.14, 25.62], [-1.7, 5.23, 27.12], [-3.61, -1.21, 39.2], [-3.6, 1.94, 39.46], [-3.6, 1.94, 36.29], [-3.6, -1.2, 36.21], [-3.6, -1.21, 33.18], [-3.6, 1.94, 33.22], [-3.6, 1.96, 30.13], [-3.6, -1.2, 30.18], [-0.58, 1.94, 39.2], [-0.58, 5.08, 39.46], [-0.58, 5.08, 36.29], [-0.58, 1.94, 36.21], [-0.58, 1.94, 33.18], [-0.58, 5.08, 33.21], [-0.61, 5.1, 30.15], [-0.58, 1.95, 30.13], [-6.63, 1.94, 39.2], [-6.63, -1.2, 39.46], [-6.63, -1.21, 36.29], [-6.63, 1.94, 36.21], [-6.62, 1.94, 33.18], [-6.63, -1.2, 33.21], [-6.59, -1.18, 30.14], [-6.63, 1.95, 30.14]], "largest_force_eV_per_A": 0.01}, "notes_on_the_results": {"warnings": ["The Fermi level has reached r²SCAN's own conduction band, whose carriers hold it back, so the barriers are less sure. The edges are read just behind the relaxed atoms.", "ErSb has few states at its Fermi level, which its faces, strain or doping can therefore move, and it's calculated without spin–orbit coupling."]}, "run_times": ["structure search with the learned potential PET-MAD and D3 (84 atoms): 84 s on 16 vCPUs (Intel Xeon).", "r²SCAN+rVV10 potentials and edges of a bulk crystal in our DFT code (3 atoms): 5 s on 16 vCPUs (AMD EPYC).", "HSE06 band edges of a bulk crystal in our DFT code (3 atoms): 8 s on 16 vCPUs (AMD EPYC).", "r²SCAN+rVV10 relaxation of a slab in our DFT code, 3 runs (24 to 84 atoms): 33 to 306 s each on 16 vCPUs (AMD EPYC, Intel Xeon).", "r²SCAN+rVV10 single point of a slab in our DFT code (84 atoms): 300 s on 60 vCPUs (AMD EPYC).", "r²SCAN+rVV10 single point of a slab in our DFT code, 2 runs (24 to 60 atoms): 71 to 276 s each on 16 vCPUs (AMD EPYC, Intel Xeon)."]}